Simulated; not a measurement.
{"subject": "Segregation of Cu to the (11-21)[1-100] symmetric tilt boundary of Ru (hcp)", "series": ["Guests at the (11-21)[1-100] symmetric tilt boundary of Ru (hcp), in which the guest changes", "Cu at the grain boundaries of Ru (hcp), in which the boundary changes", "Cu at the (11-21)[1-100] symmetric tilt boundary of hcp metals, in which the host changes"], "method": "Plane-wave PAW r²SCAN, at a cutoff of 450 eV, with no spin–orbit coupling, zero-point energy or entropy. The periodic cell has 160 sites and one guest for every 0.84 nm² of the boundary, 9.4 Å from its images. Its size is fixed, and its second boundary, whose atoms are held, is 12.9 Å away. The learned potential PET-MAD proposed forms at the boundary from 21 starts. r²SCAN relaxed 6 of those forms, mostly the likeliest to be lowest. The perfect crystal, in a cell of 96 sites, was searched likewise. The starts had the guest both on sites and in holes, and an atom that it replaces goes to the perfect crystal. A guest beside a vacancy wasn't tried, and a large one may lie lower there. Relaxations ran to 0.015 eV/Å, looser than the program's default, on 5 k-points with a Gaussian smearing of 0.25 eV. Each energy is a single point on 29 k-points, at a smearing of 0.15 eV, with a search for lower electronic states, extrapolated to no smearing. In those the program solves a few k-points and interpolates to the rest, which isn't its default, and the search's trials take a coarser mesh. The other cells' meshes are about as dense. The other methods are such single points on r²SCAN's lowest structures, scaled to their own volume of Ru: PBEsol (360 eV, lengths × 0.9954) and RPBE (360 eV, lengths × 1.0116). Neighbours are an element's atoms up to 1.25 times as far as its nearest. A segregation energy is a form's energy less that of the guest's lowest form in the perfect crystal, so a negative one means that the boundary binds it. Whether the guest would dissolve or precipitate isn't tested.", "known_errors": "In our tests on 14 cases in metals, twice the area moved the lowest segregation energy by 0.04 eV on average (6% of the mean size, and at most 0.20 eV), and the change in the work of separation by 0.05 eV on average (5% of the mean size, and at most 0.39 eV). Harder searches on other potentials found a form over 0.05 eV lower, in the bulk or at the boundary, in none of 40 random cases, and on the faces in 1 of 40.", "lab_check": "This sort missed its lab check, of segregation energies in metals. Differences between guests' enthalpies in one metal were off by 0.43 eV, or 139% of their measured size. The median of three of our higher-energy boundaries stood for a polycrystal. Ours is the lowest site's energy at 0 K, while a measurement is made hot, and averages over many sites.", "clean_boundary": {"method": "r²SCAN", "crystal": "hcp", "disorientation_deg": 35.21, "energy_J_m2": 0.995, "excess_volume_A": 0.05, "work_of_separation_J_m2": 6.13, "roomiest_hole_radius_A": 1.89, "roomiest_hole_radius_in_the_bulk_A": 1.89, "repeat_in_coincidence_cells": 1, "found_by": "A search of 2,897 trials on interatomic potentials, ranked by the learned PET-MAD, varied the grains' slide, the boundary's number of atoms and its repeat, at the crystal's composition. r²SCAN relaxed the lowest candidates, and this is the lowest of those that ended soundly, or the simplest that ties with it."}, "in_the_perfect_crystal": [{"form": "in place of Ru", "r²SCAN": {"site_without_the_guest": {"neighbours": "12 Ru at a mean 2.67 Å", "Voronoi_volume_A3": 13.5}, "guest_to_neighbours_A": {"Ru": [2.65, 2.65, 2.65, 2.65, 2.65, 2.65, 2.71, 2.71, 2.71, 2.71, 2.71, 2.71]}, "guest_Voronoi_volume_A3": 13.6, "largest_move_of_the_host_A": 0.02, "guest_Bader_charge_e": 0.07}}], "at_the_boundary": [{"form": "in place of Ru, 0.7 Å from the plane", "such_places_per_nm2": 9.55, "r²SCAN": {"site_without_the_guest": {"neighbours": "12 Ru at a mean 2.71 Å", "Voronoi_volume_A3": 13.7}, "guest_to_neighbours_A": {"Ru": [2.52, 2.56, 2.57, 2.62, 2.66, 2.66, 2.67, 2.67, 2.7, 2.79, 2.96, 3.11]}, "guest_Voronoi_volume_A3": 13.7, "largest_move_of_the_host_A": 0.06, "guest_Bader_charge_e": 0.06}}, {"form": "in place of Ru, 1.3 Å from the plane (the roomiest site)", "such_places_per_nm2": 9.55, "r²SCAN": {"site_without_the_guest": {"neighbours": "12 Ru at a mean 2.70 Å", "Voronoi_volume_A3": 13.7}, "guest_to_neighbours_A": {"Ru": [2.54, 2.56, 2.58, 2.63, 2.66, 2.66, 2.66, 2.68, 2.69, 2.72, 2.96, 3.16]}, "guest_Voronoi_volume_A3": 13.7, "largest_move_of_the_host_A": 0.11, "guest_Bader_charge_e": 0.07}}, {"form": "in place of Ru, on the plane", "such_places_per_nm2": 4.77, "r²SCAN": {"site_without_the_guest": {"neighbours": "12 Ru at a mean 2.70 Å", "Voronoi_volume_A3": 13.7}, "guest_to_neighbours_A": {"Ru": [2.55, 2.55, 2.59, 2.59, 2.62, 2.62, 2.72, 2.72, 2.79, 2.8, 2.9, 2.91]}, "guest_Voronoi_volume_A3": 13.7, "largest_move_of_the_host_A": 0.06, "guest_Bader_charge_e": 0.05}}, {"form": "in place of Ru, 1.9 Å from the plane", "such_places_per_nm2": 9.55, "r²SCAN": {"site_without_the_guest": {"neighbours": "12 Ru at a mean 2.68 Å", "Voronoi_volume_A3": 13.6}, "guest_to_neighbours_A": {"Ru": [2.56, 2.61, 2.62, 2.64, 2.65, 2.67, 2.68, 2.68, 2.69, 2.73, 2.88, 2.89]}, "guest_Voronoi_volume_A3": 13.7, "largest_move_of_the_host_A": 0.17, "guest_Bader_charge_e": 0.07}}, {"form": "in place of Ru, 2.6 Å from the plane (the tightest site)", "such_places_per_nm2": 9.55, "r²SCAN": {"site_without_the_guest": {"neighbours": "12 Ru at a mean 2.67 Å", "Voronoi_volume_A3": 13.4}, "guest_to_neighbours_A": {"Ru": [2.62, 2.64, 2.64, 2.64, 2.66, 2.67, 2.67, 2.7, 2.7, 2.73, 2.73, 2.74]}, "guest_Voronoi_volume_A3": 13.5, "largest_move_of_the_host_A": 0.07, "guest_Bader_charge_e": 0.07}}, {"form": "in place of Ru, 3.2 Å from the plane", "such_places_per_nm2": 9.55, "r²SCAN": {"site_without_the_guest": {"neighbours": "12 Ru at a mean 2.67 Å", "Voronoi_volume_A3": 13.4}, "guest_to_neighbours_A": {"Ru": [2.62, 2.62, 2.62, 2.64, 2.66, 2.68, 2.68, 2.69, 2.7, 2.7, 2.72, 2.75]}, "guest_Voronoi_volume_A3": 13.5, "largest_move_of_the_host_A": 0.09, "guest_Bader_charge_e": 0.07}}], "cohesion": {"method": "The cell is parted at the weakest cut that was found for the clean boundary (others may be as weak) by 13 Å of vacuum, with a dipole correction, and relaxed. The change in the work of separation is the guest's energy on the faces less that in its lowest form at the boundary (Rice and Wang's measure), so a positive one strengthens it and a negative one embrittles it. This is ideal brittle parting, with no plasticity, and it matters only as far as the guest gathers there. r²SCAN relaxed 3 of the potential's forms on the faces.", "lab_check": "This sort passed its lab check, of the sign of a guest's effect on cohesion in metals. Most of those measurements are loose, and the size of the change is unchecked.", "doubts": ["Some of these results are doubtful; see the notes after them."], "with_the_guest_in_its_lowest_form_on_or_just_under_either_face": {"form": "in place of Ru, in the outermost plane of a face", "r²SCAN": {"site_without_the_guest": {"neighbours": "6 Ru at a mean 2.59 Å"}, "guest_to_neighbours_A": {"Ru": [2.54, 2.55, 2.61, 2.62, 2.63, 2.66]}, "largest_move_of_the_host_A": 0.06, "guest_Bader_charge_e": 0.02, "change_in_work_function_eV": 0.06, "segregation_energy_eV": -1.43}, "change_in_work_of_separation_eV_per_guest": {"r²SCAN": -0.89, "PBEsol": -1.0, "RPBE": -0.93}, "at_this_coverage": {"r²SCAN": {"J_m2": -0.17, "percent_of_the_clean_work": -2.8}}, "agreement": "The methods agree on the sign. In r²SCAN, PBEsol and RPBE it lowers the work of separation of the boundary. They span 0.11 eV, or 11% of the largest."}, "with_the_guest_left_where_that_cut_finds_it": "the same form", "notes_on_the_results": {"doubts": ["In r²SCAN, on the faces, the cell without the guest is magnetic, which may be an artefact."]}}, "structure": {"about": "The lowest form at the boundary, relaxed in r²SCAN, in Å, from the guest outwards. The boundary is normal to z.", "cell": [[9.367, 0.0, 0.0], [-4.684, 8.943, 0.0], [0.0, 0.0, 25.881]], "atoms": "Cu 0.00 0.00 0.00; Ru -2.12 0.03 1.37; Ru 1.42 2.03 -0.62; Ru 1.28 -2.12 0.68; Ru 2.27 -0.42 -1.25; Ru -0.93 1.63 -1.88; Ru -0.92 -2.43 -0.57; Ru -0.11 -0.82 -2.54; Ru -1.06 2.36 0.70; Ru 0.27 -0.38 2.66; Ru -2.45 -0.44 -1.27; Ru 2.58 0.03 1.44; Ru 1.12 2.07 2.03; Ru -1.23 -2.39 2.06; Ru 1.44 1.20 -3.17; Ru 1.42 -2.84 -1.90; Ru -3.25 2.02 -0.62; Ru -1.23 1.65 3.31; Ru -3.39 -2.12 0.68; Ru -0.08 4.04 -1.22; Ru 1.12 -2.82 3.31; Ru 3.76 1.63 -1.89; Ru -2.04 -0.78 3.95; Ru 3.75 -2.44 -0.60; Ru 2.23 -1.23 -3.83; Ru -3.57 2.06 2.04; Ru 4.63 0.01 0.00; Ru -0.90 0.80 -4.47; Ru -0.90 -3.27 -3.17; Ru 0.22 -4.44 1.43; Ru 3.44 -2.41 2.07; Ru -3.24 1.21 -3.18; Ru -2.46 -1.24 -3.83; Ru 2.64 -0.79 3.97; Ru 1.08 1.24 4.60; Ru 2.23 3.64 -2.53; Ru -0.12 3.23 -3.82; Ru 2.29 -4.46 0.00; Ru 3.46 1.66 3.32; Ru -2.45 3.66 -2.53; Ru -4.41 -0.39 2.64; Ru -2.08 4.07 2.65; Ru 4.58 -0.81 -2.51; Ru -0.11 -1.64 -5.09; Ru 0.31 -1.20 5.23; Ru 0.30 3.69 3.95; Ru -1.26 -3.24 4.60; Ru 3.79 0.80 -4.47; Ru 3.79 -3.27 -3.16; Ru 1.44 0.39 -5.76; Ru -3.60 1.23 4.59; Ru 1.45 -3.68 -4.47; Ru -1.26 0.82 5.89; Ru 2.23 2.83 -5.12; Ru -5.77 2.36 0.73; Ru -2.45 2.83 -5.12; Ru -4.76 4.05 -1.22; Ru -2.04 3.26 5.25; Ru 3.42 -3.24 4.60; Ru -3.24 0.39 -5.76; Ru 2.64 3.26 5.25; Ru 4.91 -4.43 1.43; Ru -0.11 2.43 -6.39; Ru 3.43 0.82 5.90; Ru -4.80 3.24 -3.82; Ru -4.38 3.69 3.96; Ru 6.10 -2.85 -1.91; Ru 1.08 -3.65 5.90; Ru -2.04 -1.62 6.54; Ru 4.57 -1.64 -5.12; Ru 2.23 -2.05 -6.39; Ru -0.89 -0.02 -7.03; Ru -0.90 -4.07 -5.75; Ru 0.30 2.85 6.54; Ru -2.45 -2.05 -6.39; Ru 2.64 -1.62 6.54; Ru 5.80 -2.81 3.32; Ru 1.09 0.41 7.18; Ru 4.99 -1.21 5.25; Ru 3.79 -0.01 -7.04; Ru 3.78 -4.08 -5.75; Ru -3.60 0.41 7.18; Ru -0.11 -2.45 -7.69; Ru 0.30 -2.03 7.82; Ru 2.23 2.02 -7.69; Ru 6.98 -4.46 -0.01; Ru -2.45 2.02 -7.69; Ru -6.76 4.08 2.66; Ru -1.25 -4.06 7.18; Ru -4.80 2.43 -6.39; Ru -4.38 2.85 6.54; Ru 6.13 -3.68 -4.47; Ru -2.04 2.44 7.82; Ru 1.45 4.46 -7.04; Ru 1.45 -0.42 -8.34; Ru -1.26 0.00 8.46; Ru 2.64 2.44 7.82; Ru 3.43 -4.06 7.18; Ru -3.24 4.46 -7.04; Ru -3.23 -0.42 -8.34; Ru 5.77 -3.65 5.90; Ru -0.11 1.60 -8.98; Ru 3.42 0.00 8.46; Ru 4.57 -2.45 -7.69; Ru -0.89 4.05 -8.34; Ru 0.30 2.03 9.11; Ru 4.98 -2.03 7.81; Ru 1.08 -4.47 8.46; Ru -2.04 -2.44 9.11; Ru 2.24 -2.87 -8.98; Ru -0.92 -0.85 -9.62; Ru -2.45 -2.87 -8.98; Ru 2.64 -2.44 9.11; Ru 1.08 -0.41 9.76; Ru -4.79 1.60 -8.98; Ru -4.38 2.03 9.11; Ru 3.76 -0.85 -9.62; Ru 1.42 3.63 -9.62; Ru -3.61 -0.41 9.76; Ru 2.27 1.21 -10.28; Ru -2.41 1.21 -10.28; Ru -1.26 4.06 9.76; Ru -2.05 1.61 10.40; Ru -3.26 3.63 -9.62; Ru -0.07 -3.26 -10.28; Ru 0.30 -2.87 10.40; Ru -5.57 4.05 -8.34; Ru 2.64 1.61 10.40; Ru 1.42 -1.25 -10.89; Ru -1.23 -0.84 11.04; Ru 5.77 -4.47 8.46; Ru -0.92 3.22 -10.89; Ru -3.26 -1.25 -10.89; Ru -0.04 0.78 -11.50; Ru 3.45 -0.84 11.04; Ru 1.11 3.63 11.04; Ru 4.62 -3.26 -10.28; Ru 0.26 1.21 11.71; Ru 4.98 -2.87 10.40; Ru -5.95 4.06 9.76; Ru -3.57 3.63 11.04; Ru 2.30 -3.69 -11.50; Ru -2.38 -3.69 -11.50; Ru -2.08 -3.26 11.71; Ru -1.08 -1.55 -12.23; Ru 1.11 -1.25 12.31; Ru 2.60 -3.26 11.71; Ru -4.73 0.78 -11.50; Ru -4.43 1.21 11.71; Ru 1.27 2.92 -12.23; Ru -5.60 3.22 -10.89; Ru -1.23 3.22 12.31; Ru 3.61 -1.55 -12.23; Ru -3.58 -1.25 12.31; Ru -3.42 2.92 -12.23; Ru -2.11 0.78 12.93; Ru 2.58 0.78 12.93; Ru 0.23 -3.69 12.93; Ru -5.92 3.22 12.31; Ru 4.92 -3.69 12.93"}, "run_times": ["relaxations with the learned potential PET-MAD, which propose the guest's sites, 3 runs (96 to 160 atoms): 130 to 236 s each on 16 vCPUs (AMD EPYC, Intel Xeon).", "r²SCAN relaxation, 3 runs (96 to 97 atoms): 79 to 297 s each on 8 vCPUs (AMD EPYC).", "r²SCAN single point, with a search for lower electronic states, in the DFT code, 2 runs (96 atoms): 659 to 863 s each on 8 vCPUs (AMD EPYC).", "PBEsol stresses of the perfect crystal, for its lattice, in the DFT code (2 atoms): 13 s on 16 vCPUs (AMD EPYC).", "PBEsol single point, with a search for lower electronic states, in the DFT code, 2 runs (96 atoms): 295 to 417 s each on 8 vCPUs (AMD EPYC).", "RPBE stresses of the perfect crystal, for its lattice, in the DFT code (2 atoms): 13 s on 16 vCPUs (AMD EPYC).", "RPBE single point, with a search for lower electronic states, in the DFT code, 2 runs (96 atoms): 255 to 420 s each on 8 vCPUs (AMD EPYC).", "r²SCAN relaxation, 13 runs (160 to 161 atoms): 11 to 108 s each on one H200.", "r²SCAN relaxation, 3 runs (160 atoms): 14 to 49 s each on one H100.", "r²SCAN single point, with a search for lower electronic states, in the DFT code, 7 runs (160 to 161 atoms): 60 to 337 s each on one H200.", "r²SCAN single point, with a search for lower electronic states, in the DFT code, 6 runs (160 atoms): 57 to 69 s each on one H100.", "PBEsol single point, with a search for lower electronic states, in the DFT code, 4 runs (160 atoms): 25 to 104 s each on one H200.", "RPBE single point, with a search for lower electronic states, in the DFT code, 3 runs (160 atoms): 29 to 54 s each on one H200.", "RPBE single point, with a search for lower electronic states, in the DFT code (160 atoms): 30 s on one H100.", "r²SCAN relaxation, in which at least one calculation stopped for want of memory, 3 runs: 1,793 to 3,687 s each on 16 vCPUs (AMD EPYC)."]}